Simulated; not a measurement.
{"formula": "Sr3AuGe3", "space_group": "C2/m", "property": "orbital make-up of the electronic states", "method": {"name": "r²SCAN, with Löwdin's projections of the states", "program": "our DFT code", "known_error": "In our tests on 61 crystals, our DFT code and VASP agreed within 0.05 eV on a centre and 1 point on a share nine times in ten, but another choice of orbitals often changes a share by 10 to 60% of itself, and typically moves a centre by 0.1 eV, or by 0.3 for an early metal's d and 0.7 for a metal's p."}, "notes": ["Our DFT code projects the states on free atoms' orbitals, made orthogonal by Löwdin's method, and our own script averages over energy, so counts and shares are approximate.", "A shell's centre is the mean energy of the middle 80% of its filled states, over all its element's atoms, and its marks are the means around their 10% and 90% points. Its count includes its share of the bonds, so a formally empty shell has one too.", "Energies are from the Fermi level, and states are counted down to −12 eV, or −17 for Ge 4s and Ge 4p. A shell may have gaps between its marks, so its centre is a mean and needn't be a level. Weight in a distant band can pull a mark far out, and the centre too.", "Densities of states are of both spins, and are converged to about 5%, except beside narrow peaks and in dips. Those at the Fermi level are averaged over about 0.1 eV, so beside a steep edge they take in its tail.", "The rest of the states lies in shells that aren't named, such as most elements' outer s, or in no orbital, as between the atoms. Most metals' empty p shells aren't projected on, so their neighbours' counts and shares take in part of that weight.", "The empty d shell of Sr is projected on for the shares, and not for the counts.", "The d shell of Sr is wide enough to take in part of the neighbours' states, so its weight at the Fermi level can be too high.", "These states are calculated without spin–orbit coupling, which would split Au 5d."], "values": {"filled_shells": {"Au 5d": {"electrons_per_atom": 9.7, "centre_eV": -4.78, "lower_mark_eV": -5.4, "upper_mark_eV": -4.0}, "Ge 4s": {"electrons_per_atom": 1.6, "centre_eV": -8.26, "lower_mark_eV": -10.1, "upper_mark_eV": -4.1}, "Ge 4p": {"electrons_per_atom": 3.6, "centre_eV": -2.09, "lower_mark_eV": -5.6, "upper_mark_eV": -0.6}}, "states_at_the_fermi_level_per_eV_per_atom": 0.3, "mean_states_per_eV_per_atom_in_ranges_from_the_fermi_level": {"−1.5 to 0 eV": 0.53, "−0.3 to 0 eV": 0.32, "0 to 0.3 eV": 0.25, "0 to 1.5 eV": 0.41}, "shares_at_the_fermi_level_percent": {"Ge 4p": 48, "Sr 4d": 38, "Au 5d": 4, "Ge 4s": 1, "the rest": 9}, "states_at_the_fermi_level_per_eV_per_atom_of_its_element": {"Sr 4d": 0.27, "Au 5d": 0.089, "Ge 4s": 0.009, "Ge 4p": 0.34}}, "structure": {"cell": {"a": 11.49, "b": 4.633, "c": 15.226, "beta": 110.03}, "sites": [["Sr", "4i", 0.0413, 0, 0.2778], ["Sr", "4i", 0.1727, 0, 0.577], ["Sr", "4i", 0.3092, 0, 0.8929], ["Au", "4i", 0.4143, 0, 0.1287], ["Ge", "4i", 0.0571, 0, 0.9454], ["Ge", "4i", 0.335, 0, 0.2769], ["Ge", "4i", 0.4662, 0, 0.5734]], "relaxed_in": "r²SCAN", "starting_structure": "a guess, made by putting other elements into another crystal's structure, and relaxing or resizing it with learned potentials"}, "ground_state": {"method": "r²SCAN", "program": "our DFT code", "energy_above_hull_meV_per_atom": 0, "magnetic_order": "none"}, "notes_on_the_results": {"notes": ["Within 1.5 eV of the Fermi level the density of states, per eV and atom and averaged over about 0.1 eV, is highest (0.75) at +1.10 eV. Within 1.5 eV of the Fermi level it is lowest (0.18) at +0.45 eV."]}, "run_times": {"this_property": ["Our DFT code, r²SCAN single point with density of states, 2 runs (14 atoms, 9×9×9 k-mesh, 16×16×16 k-mesh for the density of states): 4.2 to 5.8 min each on 16 vCPUs (AMD EPYC).", "Of these, the runs added for the analysis of the shells (methods run: r²SCAN) used 68 vCPU-minutes.", "Of these, the runs added for the analysis of the Fermi level (methods run: r²SCAN) used 94 vCPU-minutes.", "A calculation may also rest on runs that weren't added for it."]}}